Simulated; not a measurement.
{"formula": "CaLaPt8Ga2", "space_group": "P6/mmm", "property": "Bader charges", "method": {"name": "r²SCAN, with Bader's analysis of the density", "program": "our DFT code", "known_error": "In our tests on over 100 crystals, our DFT code's and VASP's mean charges of an element differed by 0.01 e in the median, and by about 0.3 e at most, in perchlorates, where our DFT code's match a calculation with all the electrons."}, "notes": ["Sites are numbered by element in the order of the structure's list, and are given only where an element's atoms differ by 0.05 e or more.", "A Bader charge is not an oxidation state: in a salt it's usually smaller, and in an alloy it also counts how the atoms share the space.", "Our own script averages the atoms' charges, and gives any maximum of the density on a bond between two like atoms of a non-metal or metalloid to those atoms.", "Electrons between the atoms, as in an electride, count as an atom's unless the density has a maximum there.", "The values leave out spin–orbit coupling."], "values": {"mean_charges_e": {"Ca": 1.49, "La": 1.8, "Pt": -0.58, "Ga": 0.69}, "charges_of_unlike_sites_e": {"Pt1": -0.45, "Pt2": -0.63}, "mean_basin_volumes_Å3": {"Ca": 13.5, "La": 20.8, "Pt": 20.1, "Ga": 11.8}}, "structure": {"cell": {"a": 5.497, "c": 8.367}, "sites": [["Ca", "1a", 0, 0, 0], ["La", "1b", 0, 0, 0.5], ["Pt", "2d", "1/3", "2/3", 0.5], ["Pt", "6i", 0.5, 0, 0.2332], ["Ga", "2c", "1/3", "2/3", 0]], "relaxed_in": "r²SCAN", "starting_structure": "a guess, made by putting other elements into another crystal's structure, and relaxing or resizing it with learned potentials"}, "ground_state": {"method": "r²SCAN", "program": "our DFT code", "energy_above_hull_meV_per_atom": 3, "magnetic_order": "none"}, "run_times": {"this_property": ["Our DFT code, r²SCAN single point with Bader charges (12 atoms, 486 k-points): 33 s on 4 vCPUs (AMD EPYC)."]}}